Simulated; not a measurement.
{"material": "Fm-3m ZrO₂(110) on Fd-3m C(110)", "family": "junctions of semiconductors and insulators", "design": {"substrate": "C", "film": "ZrO2 Fm-3m", "fit": 1}, "method": "One abrupt interface between two stoichiometric slabs in vacuum, at 0 K, with the film strained to the substrate. Indices are on the axes of each space group's standard setting. Each crystal was relaxed beforehand in r²SCAN+rVV10 in VASP. The learned potential PET-MAD ranked its faces and endings, and with D3 chose the arrangement, and but for magnetic metals and some other magnets set the film's thinning and inner displacements and each slab's far face, which DFT holds as they are. r²SCAN+rVV10 in our DFT code (PAW, 480 eV, dipole correction) relaxed up to 6 Å on each side of the interface, and the same atoms of each slab alone, for up to three pairs of endings. The values are those of the pair with the highest work of separation less the cost of its two cuts, which is the potential's less what the bare slabs gain in DFT. A bare slab of diamond, Si, Ge or SiC is then run again, as a single point, from alternating spins on its atoms that lack a fourth neighbour. If that lowers it by over 0.02 J/m², the joined cell is run from the same start. A cell that spin lowers by over 0.005 J/m², and leaves with a force of over 0.3 eV/Å, is relaxed again with it, and each cell's lowest state counts. That is done for the first pair of endings, and for any other that trails it by less than the first's bare slabs gain plus 0.15 J/m², and their ranking then counts each joined cell's gain too. Band edges are those of the unstrained bulk crystals in HSE06, plus any spin–orbit shift, lined up by the atoms' potentials in each slab's middle, and followed to the interface along any field there. The spin–orbit shifts of ZrO₂ are from r²SCAN in VASP.", "check_against_measurements": {"summary": "The valence offsets were compared with published measurements on 103 pairs, whatever face was measured, and the conduction offsets on 40, many of them derived from measured gaps. They were 0.91 and 0.93 eV off (root mean square). Half of the valence offsets were within 0.38 eV, but 19 missed by over 1 eV, and the worst by 3.9 eV. Sorted afterwards, those with a face that is said to be made neutral by a partly filled plane, or with a warning of a field, did no better than predicting no change, and those with a gap of over 6 eV were about 1.2 eV off. The work and the dipole are unchecked. About a fifth of the library was added after this comparison: most of its magnets, ordered alloys and semimetals, every crystal of over 24 atoms, and those with Pr, Nd or a noble gas.", "properties": {"valence offset": {"bar": "missed, with a mean error in a change of 0.92 eV, against a bar of 0.35 and 1.76 for predicting no change", "least_change_taken_as_resolved": "0.95 eV"}, "conduction offset": {"bar": "missed, with a mean error in a change of 0.70 eV, against a bar of 0.35 and 1.42 for predicting no change", "least_change_taken_as_resolved": "0.95 eV"}}}, "known_limit": "Our DFT code often warns that a k-mesh, which is shifted off Γ, lacks the crystal's symmetry. For 107 bulk crystals with that warning, the HSE06 gaps were within 0.1 eV of VASP's. Its effect on the slabs is untested.", "warnings": ["Nothing tests how far the two crystals would react in time, or whether this interface could be grown. Other faces, endings or oxygen contents can give very different values."], "caution": "Some of these results are doubtful; see the notes after them.", "substrate": {"formula": "C", "space_group": "Fd-3m", "lattice_lengths_A": [3.559, 3.559, 3.559], "face": "(110)", "cells_in_the_ending": 1, "outer_planes_before_relaxing": "C₂, C₂ at 1.3 Å, C₂ at 2.5 Å", "hse06_gap_eV": 5.3, "r2scan_rvv10_gap_without_spin_orbit_coupling_eV": 4.34, "spin_orbit_coupling_included": false, "bare_ionisation_energy_eV": 6.66, "bare_electron_affinity_eV": 1.35}, "film": {"formula": "ZrO2", "space_group": "Fm-3m", "lattice_lengths_A": [5.081, 5.081, 5.081], "face": "(110)", "cells_in_the_ending": 1, "outer_planes_before_relaxing": "ZrO₂, ZrO₂ at 1.8 Å", "on_the_relaxed_bare_face": "each element's outermost atom lies at a depth of 0.0 Å for O and 0.3 Å for Zr", "note": "The lattice lengths are the unstrained crystal's, and the bare levels the strained film's.", "hse06_gap_eV": 5.0, "r2scan_rvv10_gap_without_spin_orbit_coupling_eV": 3.89, "spin_orbit_coupling_included": true, "bare_ionisation_energy_eV": 6.47, "bare_electron_affinity_eV": 1.48}, "fit": "1 cell of ZrO₂(110) on 2 of C(110), with [1-10] along [001], in 17.9 Å² and 81 atoms; the film is strained by −0.9% and −0.9% in the plane and +0.9% along its normal", "values": {"valence_offset_eV": -3.32, "conduction_offset_eV": -3.63, "work_of_separation_J_per_m2": 1.34, "shortest_distance_across_A": 1.46, "interface_dipole_eV": -3.5, "alignment": "staggered (type II), with the lower conduction edge in ZrO₂ and the higher valence edge in C"}, "standard_errors": {}, "definitions": {"valence_offset_eV": "The film's valence edge less the substrate's.", "conduction_offset_eV": "The film's conduction edge less the substrate's.", "work_of_separation_J_per_m2": "The energy to part the interface into two relaxed slabs, with the film still strained.", "shortest_distance_across_A": "The shortest distance between an atom of the substrate and one of the film.", "interface_dipole_eV": "How far joining raises the film's levels against the substrate's, from where a common vacuum level puts them."}, "search": ["the learned potential PET-MAD, with D3's dispersion, relaxed 32 placings, and has a work of separation of 2.09 J/m² for this one", "C ends, before relaxing and in one cell of its face, in C₂, C₂ at 1.3 Å, C₂ at 2.5 Å", "ZrO₂ ends, before relaxing and in one cell of its face, in ZrO₂, ZrO₂ at 1.8 Å", "the far face of C, away from the interface, is capped with hydrogen, which the count of atoms includes"], "other_endings": [], "bonding": "shortest distance across 1.46 Å (O–C, the film's atom first); contacts within 1.17 times their covalent radii and 0.7 Å of both atoms' shortest: O–C 5.6 per nm² at 1.46 Å, Zr–C 5.6 per nm² at 2.25 Å", "structure": {"cell_A": [[0.0, 3.559, 0.0], [-5.033, 0.0, 0.0], [0.0, 0.0, 48.0]], "symbols": "C C C C C C C C C C C C C C C C C C C C C C H H C C C C C C C C C C C C C C C C C C C C C C H H Zr O O Zr O O Zr O O Zr O O Zr O O Zr O O Zr O O Zr O O Zr O O Zr O O Zr O O", "substrate_atoms": 48, "positions_from_the_learned_potential_A": [[-1.26, 2.65, 7.97], [-2.52, 1.8, 7.97], [-2.52, 0.89, 9.2], [-1.26, 0.0, 9.2], [-1.26, 2.67, 10.45], [-2.52, 1.78, 10.45], [-2.52, 0.89, 11.71], [-1.26, 0.0, 11.71], [-1.26, 2.67, 12.97], [-2.52, 1.78, 12.97], [-2.52, 0.89, 14.22], [-1.26, 0.0, 14.22], [-1.26, 2.67, 15.48], [-2.52, 1.78, 15.48], [-2.52, 0.89, 16.74], [-1.26, 0.0, 16.74], [-1.26, 2.67, 17.99], [-2.52, 1.78, 17.99], [-2.52, 0.87, 19.27], [-1.26, 0.03, 19.27], [-1.27, 2.53, 20.32], [-2.49, 1.88, 20.38], [-1.26, 3.25, 7.06], [-2.52, 1.2, 7.06], [-3.77, 2.65, 7.97], [-0.0, 1.8, 7.97], [-0.0, 0.89, 9.2], [-3.78, 0.0, 9.2], [-3.78, 2.67, 10.45], [-5.03, 1.78, 10.45], [0.0, 0.89, 11.71], [-3.77, 0.0, 11.71], [-3.77, 2.67, 12.97], [0.0, 1.78, 12.97], [0.0, 0.89, 14.22], [-3.77, 0.0, 14.22], [-3.77, 2.67, 15.48], [0.0, 1.78, 15.48], [0.0, 0.89, 16.74], [-3.77, 0.0, 16.74], [-3.78, 2.67, 18.0], [-5.03, 1.78, 17.99], [-5.03, 0.88, 19.26], [-3.78, 0.02, 19.27], [-3.77, 2.65, 20.52], [-0.01, 1.8, 20.47], [-3.78, 3.25, 7.06], [-0.0, 1.2, 7.06], [-4.89, 1.33, 40.67], [-3.66, 3.11, 40.93], [-1.07, 3.11, 40.94], [-2.38, 3.11, 39.26], [-1.13, 1.33, 39.08], [-3.64, 1.33, 39.08], [-4.88, 1.33, 37.2], [-3.6, 3.11, 37.28], [-1.09, 3.11, 37.27], [-2.36, 3.11, 35.47], [-1.1, 1.33, 35.47], [-3.63, 1.33, 35.47], [-4.88, 1.33, 33.66], [-3.62, 3.11, 33.66], [-1.11, 3.11, 33.66], [-2.36, 3.11, 31.85], [-1.1, 1.33, 31.85], [-3.63, 1.33, 31.85], [-4.88, 1.33, 30.03], [-3.62, 3.11, 30.03], [-1.11, 3.11, 30.03], [-2.36, 3.11, 28.22], [-1.1, 1.33, 28.22], [-3.63, 1.33, 28.22], [-4.92, 1.33, 26.49], [-3.71, 3.11, 26.26], [-1.2, 3.11, 26.44], [-2.2, 3.11, 24.57], [-0.92, 1.33, 24.69], [-3.36, 1.34, 24.09], [-4.91, 1.28, 22.69], [-3.77, 3.24, 21.83], [-1.03, 3.11, 22.9]], "relaxed_positions_A": [[-1.26, 2.65, 7.97], [-2.52, 1.8, 7.97], [-2.52, 0.89, 9.2], [-1.26, 0.0, 9.2], [-1.26, 2.67, 10.45], [-2.52, 1.78, 10.45], [-2.52, 0.89, 11.71], [-1.26, 0.0, 11.71], [-1.26, 2.67, 12.97], [-2.52, 1.78, 12.97], [-2.52, 0.89, 14.22], [-1.26, 0.0, 14.22], [-1.26, 2.67, 15.48], [-2.52, 1.78, 15.48], [-2.52, 0.89, 16.74], [-1.26, 0.0, 16.74], [-1.26, 2.67, 17.99], [-2.52, 1.78, 17.99], [-2.52, 0.87, 19.27], [-1.26, 0.03, 19.26], [-1.26, 2.58, 20.37], [-2.49, 1.86, 20.4], [-1.26, 3.25, 7.06], [-2.52, 1.2, 7.06], [-3.77, 2.65, 7.97], [-0.0, 1.8, 7.97], [-0.0, 0.89, 9.2], [-3.78, 0.0, 9.2], [-3.78, 2.67, 10.45], [-5.03, 1.78, 10.45], [0.0, 0.89, 11.71], [-3.77, 0.0, 11.71], [-3.77, 2.67, 12.97], [0.0, 1.78, 12.97], [0.0, 0.89, 14.22], [-3.77, 0.0, 14.22], [-3.77, 2.67, 15.48], [0.0, 1.78, 15.48], [0.0, 0.89, 16.74], [-3.77, 0.0, 16.74], [-3.77, 2.67, 18.01], [-5.03, 1.78, 18.0], [-5.03, 0.89, 19.27], [-3.78, 0.01, 19.28], [-3.77, 2.64, 20.52], [-0.01, 1.79, 20.48], [-3.78, 3.25, 7.06], [-0.0, 1.2, 7.06], [-4.86, 1.25, 40.61], [-3.63, 3.03, 40.87], [-1.03, 3.03, 40.87], [-2.35, 3.03, 39.19], [-1.1, 1.26, 39.02], [-3.61, 1.26, 39.01], [-4.85, 1.26, 37.13], [-3.57, 3.03, 37.21], [-1.06, 3.03, 37.2], [-2.33, 3.04, 35.4], [-1.07, 1.26, 35.4], [-3.6, 1.26, 35.4], [-4.85, 1.26, 33.59], [-3.59, 3.04, 33.59], [-1.08, 3.03, 33.59], [-2.33, 3.04, 31.78], [-1.07, 1.26, 31.78], [-3.6, 1.26, 31.78], [-4.85, 1.26, 29.96], [-3.59, 3.04, 29.96], [-1.08, 3.03, 29.96], [-2.33, 3.04, 28.15], [-1.07, 1.26, 28.15], [-3.6, 1.26, 28.15], [-4.88, 1.26, 26.33], [-3.64, 3.04, 26.29], [-1.13, 3.03, 26.38], [-2.28, 3.02, 24.56], [-1.13, 1.24, 24.69], [-3.61, 1.27, 24.25], [-5.03, 1.15, 22.64], [-3.79, 3.27, 21.84], [-1.11, 3.0, 22.92]], "largest_force_eV_per_A": 0.065}, "spins_of_the_dangling_bonds": ["from a start with alternating spins, and in our DFT code's spheres, the 4 atoms with dangling bonds on C's joining face keep 0.26 µB, of both signs, when it's bare, and 0.01 to 0.24 µB, of both signs, in the joined cell", "spin on the dangling bonds of its joining face lowers C's bare slab by 0.30 J/m², once it's relaxed again", "starting the dangling bonds with spin lowers the joined cell by 0.12 J/m², once it's relaxed again"], "notes_on_the_results": {"warnings": ["Alone, the slab of C has states deep in its gap, as a face that isn't fully reconstructed does. Its bare levels, the dipole and the work may therefore be far from a real surface's, and so may the line-up where the crystals hardly bond.", "The dangling bonds' spins were started only in the collinear ways that the method names, on structures that were found without them. r²SCAN often favours magnetism too much, and the real face may have none."]}, "run_times": ["structure search with the learned potential PET-MAD and D3 (81 atoms): 246 s on 16 vCPUs (AMD EPYC).", "r²SCAN+rVV10 potentials and edges of a bulk crystal in our DFT code, 2 runs (2 to 3 atoms): 3 to 7 s each on 16 vCPUs (AMD EPYC).", "HSE06 band edges of a bulk crystal in our DFT code, 2 runs (2 to 3 atoms): 4 to 7 s each on 16 vCPUs (AMD EPYC, Intel Xeon).", "r²SCAN+rVV10 relaxation of a slab in our DFT code, 3 runs (33 to 81 atoms): 34 to 162 s each on 16 vCPUs (AMD EPYC, Intel Xeon).", "r²SCAN+rVV10 single point of a slab in our DFT code, 3 runs (33 to 81 atoms): 9 to 38 s each on 16 vCPUs (AMD EPYC).", "r²SCAN+rVV10 single point of a slab, from further starts of its spins, in our DFT code, 4 runs (48 to 81 atoms): 12 to 127 s each on 16 vCPUs (AMD EPYC, Intel Xeon).", "r²SCAN+rVV10 relaxation of a slab, from further starts of its spins, in our DFT code, 2 runs (48 to 81 atoms): 183 to 216 s each on 16 vCPUs (AMD EPYC, Intel Xeon).", "HSE06 band edges of C, at listed points and over the zone, in our DFT code (2 atoms): 6 s on 16 vCPUs (AMD EPYC).", "HSE06 band edges of ZrO₂, at listed points and over the zone, in our DFT code (3 atoms): 10 s on 16 vCPUs (Intel Xeon)."]}